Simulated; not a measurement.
{"formula": "K2Li2TiS4", "space_group": "P4_2/mcm", "property": "phonon spectrum", "method": {"name": "harmonic phonons by finite displacements in r²SCAN", "program": "Our DFT code for the forces and phonopy 4.13 for the interpolation, with our own scripts for the force constants and sums", "known_error": "In our tests of r²SCAN, 11 of 136 crystals with a measured structure had an imaginary mode, and in 7 crystals whose lowest mode was at 20i to 73i cm⁻¹, VASP's lay within 9 cm⁻¹ of it."}, "notes": ["The LO–TO splitting is from Born charges and ε∞ found by perturbation theory in our DFT code with r²SCAN.", "The zone's boundary is listed only where a wave doubles the cell.", "A negative frequency is an imaginary one.", "The remaining notes are on the crystal's structure and ground state.", "The gap in r²SCAN is typically 20 to 30% too narrow, by our tests."], "caution": "Some of these results are doubtful; see the notes after them.", "structure": {"cell": {"a": 5.827, "c": 12.797}, "sites": [["K", "4i", 0.2584, 0.2584, 0], ["Li", "4e", 0, 0.5, 0.25], ["Ti", "2b", 0, 0, 0.25], ["S", "8o", 0.2248, 0.2248, 0.3507]], "relaxed_in": "r²SCAN", "starting_structure": "a guess, made by putting other elements into another crystal's structure, and relaxing or resizing it with learned potentials"}, "values": {"has_imaginary_modes": null, "highest_frequency_cm-1": 512, "optical_frequencies_at_gamma_cm-1": [17, 17, 61, 61, 76, 76, 77, 77, 83, 92, 96, 99, 104, 104, 106, 113, 113, 114, 116, 141, 146, 166, 171, 188, 188, 202, 202, 210, 210, 224, 226, 290, 290, 291, 291, 311, 311, 328, 328, 383, 384, 409, 409, 415, 415, 469, 494, 499, 499, 508, 508], "frequencies_at_zone_boundary_cm-1": {"Z": [-6, -6, 20, 20, 54, 54, 62, 62, 72, 72, 85, 85, 94, 94, 96, 96, 100, 100, 116, 116, 143, 143, 144, 144, 168, 168, 188, 188, 203, 203, 210, 210, 225, 225, 291, 291, 291, 291, 311, 311, 328, 328, 384, 384, 410, 410, 415, 415, 493, 493, 499, 499, 507, 507], "X": [39, 50, 53, 71, 73, 75, 76, 80, 81, 82, 86, 88, 89, 90, 92, 98, 107, 113, 114, 118, 118, 119, 122, 130, 162, 174, 175, 179, 208, 209, 210, 217, 217, 228, 290, 291, 293, 294, 324, 324, 326, 326, 380, 383, 409, 416, 455, 465, 468, 473, 486, 488, 500, 512], "M": [40, 58, 60, 60, 61, 66, 79, 81, 81, 85, 88, 88, 89, 89, 89, 90, 115, 115, 117, 117, 122, 122, 133, 133, 153, 167, 181, 183, 188, 196, 225, 225, 233, 233, 285, 285, 309, 309, 326, 326, 326, 326, 379, 383, 452, 452, 456, 456, 458, 471, 475, 475, 479, 488], "A": [46, 46, 60, 60, 73, 73, 76, 76, 81, 81, 87, 87, 91, 91, 93, 93, 113, 113, 115, 115, 126, 126, 127, 127, 160, 160, 182, 182, 193, 193, 229, 229, 230, 230, 285, 285, 309, 309, 325, 325, 326, 326, 381, 381, 452, 452, 456, 456, 463, 463, 475, 475, 484, 484], "R": [50, 50, 57, 57, 72, 72, 80, 80, 82, 82, 90, 90, 92, 92, 98, 98, 102, 102, 117, 117, 118, 118, 127, 127, 167, 167, 178, 178, 209, 209, 212, 212, 223, 223, 290, 290, 293, 293, 324, 324, 326, 326, 381, 381, 412, 412, 460, 460, 475, 475, 481, 481, 508, 508]}, "dispersion_cm-1": {"(ζ, 0, 0)": {"ζ = 0": [0, 0, 0, 17, 17, 61, 61, 76, 77, 77, 83, 92, 96, 99, 103, 104, 104, 106, 113, 113, 114, 116, 141, 146, 166, 171, 188, 188, 202, 202, 210, 211, 224, 226, 290, 290, 291, 291, 311, 311, 328, 328, 383, 384, 409, 409, 415, 469, 473, 494, 499, 499, 508, 508], "ζ = 1/12*": [-3, 13, 22, 22, 29, 62, 62, 76, 77, 78, 83, 91, 96, 99, 103, 104, 104, 106, 110, 114, 114, 117, 139, 145, 167, 171, 186, 187, 203, 203, 212, 212, 223, 225, 290, 290, 291, 291, 311, 311, 328, 328, 383, 384, 409, 413, 415, 468, 473, 491, 498, 499, 507, 508], "ζ = 1/4*": [19, 36, 40, 59, 61, 67, 68, 74, 79, 85, 87, 89, 93, 93, 98, 102, 103, 104, 111, 111, 117, 119, 129, 135, 171, 175, 176, 183, 205, 210, 213, 217, 220, 220, 290, 291, 291, 292, 316, 316, 328, 328, 381, 384, 409, 416, 435, 462, 476, 479, 491, 499, 501, 511], "ζ = 1/2": [39, 50, 53, 71, 73, 75, 76, 80, 81, 82, 86, 88, 89, 90, 92, 98, 107, 113, 114, 118, 118, 119, 122, 130, 162, 174, 175, 179, 208, 209, 210, 217, 217, 228, 290, 291, 293, 294, 324, 324, 326, 326, 380, 383, 409, 416, 455, 465, 468, 473, 486, 488, 500, 512]}, "(ζ, ζ, 0)": {"ζ = 0": [0, 0, 0, 17, 17, 61, 61, 76, 77, 77, 83, 92, 96, 99, 103, 104, 104, 106, 113, 113, 114, 116, 141, 146, 166, 171, 188, 188, 202, 202, 210, 211, 224, 226, 290, 290, 291, 291, 311, 311, 328, 328, 383, 384, 409, 409, 415, 469, 473, 494, 499, 499, 508, 508], "ζ = 1/24*": [-2, 11, 15, 21, 23, 60, 62, 76, 77, 78, 83, 92, 96, 99, 103, 104, 104, 106, 111, 113, 115, 116, 140, 146, 167, 171, 187, 187, 202, 203, 211, 212, 224, 225, 290, 290, 291, 291, 311, 311, 328, 328, 383, 384, 410, 411, 415, 468, 473, 492, 498, 499, 507, 508], "ζ = 1/4*": [34, 48, 57, 61, 67, 75, 77, 81, 85, 86, 86, 87, 95, 95, 96, 97, 99, 105, 106, 110, 110, 117, 122, 130, 168, 178, 178, 184, 201, 205, 215, 219, 225, 225, 287, 288, 298, 299, 319, 319, 328, 328, 380, 383, 421, 427, 438, 459, 468, 477, 487, 494, 498, 504], "ζ = 1/2": [40, 58, 60, 60, 61, 66, 79, 81, 81, 85, 88, 88, 89, 89, 89, 90, 115, 115, 117, 117, 122, 122, 133, 133, 153, 167, 181, 183, 188, 196, 225, 225, 233, 233, 285, 285, 309, 309, 326, 326, 326, 326, 379, 383, 452, 452, 456, 456, 458, 471, 475, 475, 479, 488]}, "(0, 0, ζ)": {"ζ = 0": [0, 0, 0, 17, 17, 61, 61, 76, 76, 77, 77, 83, 92, 96, 99, 104, 104, 113, 113, 114, 116, 141, 146, 155, 166, 171, 188, 188, 202, 202, 210, 210, 224, 226, 290, 290, 291, 291, 311, 311, 328, 328, 383, 384, 409, 409, 415, 415, 493, 494, 499, 499, 508, 508], "ζ = 1/4*": [-5, -5, 18, 18, 28, 61, 61, 74, 74, 75, 81, 81, 93, 95, 99, 100, 100, 104, 115, 115, 130, 141, 146, 152, 167, 170, 188, 188, 202, 202, 210, 210, 224, 226, 290, 290, 291, 291, 311, 311, 328, 328, 383, 384, 410, 410, 415, 415, 493, 494, 499, 499, 508, 508], "ζ = 1/2": [-6, -6, 20, 20, 54, 54, 62, 62, 72, 72, 85, 85, 94, 94, 96, 96, 100, 100, 116, 116, 143, 143, 144, 144, 168, 168, 188, 188, 203, 203, 210, 210, 225, 225, 291, 291, 291, 291, 311, 311, 328, 328, 384, 384, 410, 410, 415, 415, 493, 493, 499, 499, 507, 507]}}, "density_of_states": {"bin_width_cm-1": 40, "percent_of_modes": [2, 13, 25, 5, 8, 10, 0, 9, 6, 4, 4, 7, 7], "percent_imaginary": "<0.1"}, "mean_frequency_cm-1": null, "zero_point_energy_meV_per_atom": null, "vibrational_entropy_J_per_K_mol_atoms": null, "isochoric_heat_capacity_J_per_K_mol_atoms": null}, "ground_state": {"method": "r²SCAN", "program": "our DFT code", "energy_above_hull_meV_per_atom": 0, "magnetic_order": "none"}, "notes_on_the_results": {"notes": ["The force constants are from frozen waves at 6 distinct wavevectors, on a superlattice that is at least 11 Å across. One more wave was calculated, where the interpolation was imaginary.", "It isn't settled whether any mode is imaginary. The lowest calculated mode is 6i cm⁻¹ at Z. That mode's stiffness is within the calculation's noise of zero. It has 52% of its kinetic energy on S, 22% on K and 20% on Ti, and moves the atoms mostly perpendicular to c.", "The optical frequencies at Γ are without the shift of the longitudinal modes, which takes none above the highest.", "The sums over the modes don't count as values, since they need every mode to be real, which is in doubt. With every imaginary mode taken as a real one of the same size, the sums over the zone give a mean frequency of 223 cm⁻¹, a zero-point energy of 41.4 meV per atom, and at 298 K an entropy of 30.9 and a heat capacity of 22.0 J/(K·mol of atoms). The lowest gap in the spectrum runs from 233 to 285 cm⁻¹.", "The dispersion's lines are in the reciprocal axes of the conventional cell, and run from Γ up to the wave that doubles the primitive cell. A point with * is interpolated, which is least sure for the lowest branches, and can make a real mode imaginary. At ζ = 0 the longitudinal modes have their shift for that direction. Here the interpolation may well make the lowest modes too soft."]}, "run_times": {"this_property": ["Our DFT code, r²SCAN single point, 2 runs (18 atoms): 18 s (64 k-points) and 22 s (75 k-points) on 4 vCPUs (Intel Xeon).", "Our DFT code, r²SCAN single point, 47 runs: from 14 s (18 atoms, 64 k-points) to 73 s (54 atoms, 25 k-points) on 16 vCPUs, summing to 30 min.", "Our DFT code, r²SCAN DFPT permittivity and Born charges with their ground state (18 atoms, 75 k-points, further k-points of its own for the field's response): 16 s on 16 vCPUs (Intel Xeon).", "phonopy, phonon spectrum and thermal properties from given force constants (18 atoms): 3 s on 4 vCPUs (AMD EPYC).", "phonopy, phonon density of states from given force constants (18 atoms): 1 s on 4 vCPUs (AMD EPYC).", "phonopy, phonon dispersion from given force constants (18 atoms): 2 s on 4 vCPUs (AMD EPYC).", "Together these used 8.1 vCPU-hours."]}}